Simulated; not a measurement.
{"material": "Fm-3m LaN(100) on P4/nmm LaOF(001)", "family": "junctions of semiconductors and insulators", "design": {"substrate": "LaOF", "film": "LaN", "fit": 1}, "method": "One abrupt interface between two stoichiometric slabs in vacuum, at 0 K, with the film strained to the substrate. Indices are on the axes of each space group's standard setting. Each crystal was relaxed beforehand in r²SCAN+rVV10 in VASP. The learned potential PET-MAD ranked its faces and endings, and with D3 chose the arrangement, and but for magnetic metals and some other magnets set the film's thinning and inner displacements and each slab's far face, which DFT holds as they are. r²SCAN+rVV10 in our DFT code (PAW, 480 eV, dipole correction) relaxed up to 6 Å on each side of the interface, and the same atoms of each slab alone, for up to three pairs of endings. The values are those of the pair with the highest work of separation less the cost of its two cuts, which is the potential's less what the bare slabs gain in DFT. Band edges are those of the unstrained bulk crystals in HSE06, plus any spin–orbit shift from r²SCAN in VASP, lined up by the atoms' potentials in each slab's middle, and followed to the interface along any field there.", "check_against_measurements": {"summary": "The valence offsets were compared with published measurements on 103 pairs, whatever face was measured, and the conduction offsets on 40, many of them derived from measured gaps. They were 0.91 and 0.93 eV off (root mean square). Half of the valence offsets were within 0.38 eV, but 19 missed by over 1 eV, and the worst by 3.9 eV. Sorted afterwards, those with a face that is said to be made neutral by a partly filled plane, or with a warning of a field, did no better than predicting no change, and those with a gap of over 6 eV were about 1.2 eV off. The work and the dipole are unchecked. About a fifth of the library was added after this comparison: most of its magnets, ordered alloys and semimetals, every crystal of over 24 atoms, and those with Pr, Nd or a noble gas.", "properties": {"valence offset": {"bar": "missed, with a mean error in a change of 0.92 eV, against a bar of 0.35 and 1.76 for predicting no change", "least_change_taken_as_resolved": "0.95 eV"}, "conduction offset": {"bar": "missed, with a mean error in a change of 0.70 eV, against a bar of 0.35 and 1.42 for predicting no change", "least_change_taken_as_resolved": "0.95 eV"}}}, "known_limit": "Our DFT code often warns that a k-mesh, which is shifted off Γ, lacks the crystal's symmetry. For 107 bulk crystals with that warning, the HSE06 gaps were within 0.1 eV of VASP's. Its effect on the slabs is untested.", "warnings": ["Nothing tests how far the two crystals would react in time, or whether this interface could be grown. Other faces, endings or oxygen contents can give very different values."], "caution": "Some of these results are doubtful; see the notes after them.", "substrate": {"formula": "LaOF", "space_group": "P4/nmm", "lattice_lengths_A": [4.059, 4.059, 5.797], "face": "(001)", "cells_in_the_ending": 1, "outer_planes_before_relaxing": "F, La at 1.6 Å, O₂ at 2.9 Å (the cut goes through a plane of F₂, and leaves it partly filled, with F)", "on_the_relaxed_bare_face": "each element's outermost atom lies at a depth of 0.0 Å for F, 1.4 Å for La and 2.5 Å for O", "hse06_gap_eV": 6.39, "r2scan_rvv10_gap_without_spin_orbit_coupling_eV": 5.02, "spin_orbit_coupling_included": true, "bare_ionisation_energy_eV": 7.43, "bare_electron_affinity_eV": 1.04}, "film": {"formula": "LaN", "space_group": "Fm-3m", "lattice_lengths_A": [5.29, 5.29, 5.29], "face": "(100)", "cells_in_the_ending": 1, "outer_planes_before_relaxing": "LaN, LaN at 2.6 Å", "on_the_relaxed_bare_face": "each element's outermost atom lies at a depth of 0.0 Å for La and 0.2 Å for N", "note": "The lattice lengths are the unstrained crystal's, and the bare levels the strained film's.", "hse06_gap_eV": 0.64, "r2scan_rvv10_gap_without_spin_orbit_coupling_eV": 0.13, "spin_orbit_coupling_included": true, "bare_ionisation_energy_eV": 3.02, "bare_electron_affinity_eV": 2.38}, "fit": "5 cells of LaN(100) on 4 of LaOF(001), with [031] along [100], in 65.9 Å² and 186 atoms; the film is strained by −2.9% and −2.9% in the plane and +2.2% along its normal", "values": {"valence_offset_eV": 4.13, "conduction_offset_eV": -1.62, "work_of_separation_J_per_m2": 0.66, "shortest_distance_across_A": 2.54, "interface_dipole_eV": -0.28, "alignment": "straddling (type I), with the lower conduction edge in LaN and the higher valence edge in LaN"}, "standard_errors": {}, "definitions": {"valence_offset_eV": "The film's valence edge less the substrate's.", "conduction_offset_eV": "The film's conduction edge less the substrate's.", "work_of_separation_J_per_m2": "The energy to part the interface into two relaxed slabs, with the film still strained.", "shortest_distance_across_A": "The shortest distance between an atom of the substrate and one of the film.", "interface_dipole_eV": "How far joining raises the film's levels against the substrate's, from where a common vacuum level puts them."}, "search": ["the learned potential PET-MAD, with D3's dispersion, relaxed 32 placings, and has a work of separation of 0.96 J/m² for this one", "LaOF ends, before relaxing and in one cell of its face, in F, La at 1.6 Å, O₂ at 2.9 Å (the cut goes through a plane of F₂, and leaves it partly filled, with F)", "LaN ends, before relaxing and in one cell of its face, in LaN, LaN at 2.6 Å"], "other_endings": [], "bonding": "shortest distance across 2.54 Å (La–F, the film's atom first); contacts within 1.17 times their covalent radii and 0.7 Å of both atoms' shortest: La–F 6.1 per nm² at 2.54–2.67 Å, La–La 1.5 per nm² at 3.88 Å", "structure": {"cell_A": [[8.117, 0.0, 0.0], [0.0, 8.117, 0.0], [0.0, 0.0, 60.48]], "symbols": "F La O O La F F La O O La F F La O O La F F La O O La F F La O O La F F La O O La F F La O O La F F La O O La F F La O O La F F La O O La F F La O O La F F La O O La F F La O O La F F La O O La F F La O O La F F La O O La F La N La N La N La N La N La N La N La N La N La N La N La N La N La N La N La N La N La N La N La N La N La N La N La N La N La N La N La N La N La N La N La N La N La N La N La N La N La N La N La N La N La N La N La N La N", "substrate_atoms": 96, "positions_from_the_learned_potential_A": [[0.03, 8.12, 7.05], [8.12, 2.02, 8.41], [8.12, 0.0, 9.81], [2.03, 2.03, 9.57], [2.02, 8.12, 10.94], [0.0, 0.0, 12.61], [2.03, 2.03, 12.61], [0.0, 2.03, 14.25], [0.0, 0.0, 15.5], [2.03, 2.03, 15.5], [2.03, 0.0, 16.76], [0.0, 0.0, 18.4], [2.03, 2.03, 18.4], [0.0, 2.03, 20.05], [0.0, 0.0, 21.3], [2.03, 2.03, 21.3], [2.03, 0.0, 22.56], [0.0, 0.0, 24.2], [2.03, 2.03, 24.2], [8.1, 2.01, 25.85], [0.01, 0.01, 27.16], [2.02, 2.06, 27.18], [2.09, 8.1, 28.31], [4.07, 0.88, 29.61], [0.03, 4.06, 7.05], [8.12, 6.08, 8.41], [8.12, 4.06, 9.81], [2.03, 6.09, 9.57], [2.02, 4.06, 10.94], [0.0, 4.06, 12.61], [2.03, 6.09, 12.61], [0.0, 6.09, 14.25], [0.0, 4.06, 15.5], [2.03, 6.09, 15.5], [2.03, 4.06, 16.76], [0.0, 4.06, 18.4], [2.03, 6.09, 18.4], [0.0, 6.09, 20.05], [0.0, 4.06, 21.3], [2.03, 6.09, 21.3], [2.03, 4.06, 22.56], [0.0, 4.06, 24.2], [2.03, 6.09, 24.2], [8.1, 6.12, 25.8], [0.0, 4.08, 27.15], [2.05, 6.08, 27.04], [1.98, 4.15, 28.28], [1.36, 6.16, 29.72], [4.08, 8.12, 7.05], [4.06, 2.02, 8.41], [4.06, 0.0, 9.81], [6.09, 2.03, 9.57], [6.08, 8.12, 10.94], [4.06, 0.0, 12.61], [6.09, 2.03, 12.61], [4.06, 2.03, 14.25], [4.06, 0.0, 15.5], [6.09, 2.03, 15.5], [6.09, 0.0, 16.76], [4.06, 0.0, 18.4], [6.09, 2.03, 18.4], [4.06, 2.03, 20.05], [4.06, 0.0, 21.3], [6.09, 2.03, 21.3], [6.09, 0.0, 22.56], [4.06, 0.0, 24.2], [6.09, 2.03, 24.2], [4.04, 2.03, 25.82], [4.05, 8.09, 27.04], [6.04, 2.03, 27.03], [6.06, 0.01, 28.35], [7.24, 2.14, 29.52], [4.08, 4.06, 7.05], [4.06, 6.08, 8.41], [4.06, 4.06, 9.81], [6.09, 6.09, 9.57], [6.08, 4.06, 10.94], [4.06, 4.06, 12.61], [6.09, 6.09, 12.61], [4.06, 6.09, 14.25], [4.06, 4.06, 15.5], [6.09, 6.09, 15.5], [6.09, 4.06, 16.76], [4.06, 4.06, 18.4], [6.09, 6.09, 18.4], [4.06, 6.09, 20.05], [4.06, 4.06, 21.3], [6.09, 6.09, 21.3], [6.09, 4.06, 22.56], [4.06, 4.06, 24.2], [6.09, 6.09, 24.2], [4.08, 6.09, 25.79], [4.03, 4.07, 27.2], [6.11, 6.08, 27.03], [6.08, 4.04, 28.31], [5.49, 6.01, 29.68], [4.07, 0.69, 53.43], [3.27, 6.37, 53.31], [3.26, 6.37, 50.83], [4.07, 0.7, 50.92], [4.07, 0.69, 48.19], [3.26, 6.38, 48.19], [3.26, 6.38, 45.49], [4.07, 0.69, 45.49], [4.07, 0.69, 42.78], [3.26, 6.38, 42.78], [3.26, 6.38, 40.08], [4.07, 0.69, 40.08], [4.07, 0.69, 37.38], [3.26, 6.38, 37.38], [3.27, 6.4, 34.77], [4.07, 0.72, 34.74], [4.06, 0.71, 32.08], [3.28, 6.41, 32.35], [5.7, 5.56, 53.43], [4.89, 3.12, 53.31], [4.89, 3.13, 50.83], [5.7, 5.57, 50.92], [5.7, 5.56, 48.19], [4.88, 3.13, 48.19], [4.88, 3.13, 45.49], [5.7, 5.56, 45.49], [5.7, 5.56, 42.78], [4.88, 3.13, 42.78], [4.88, 3.13, 40.08], [5.7, 5.56, 40.08], [5.7, 5.56, 37.38], [4.88, 3.13, 37.38], [4.91, 3.12, 34.74], [5.7, 5.57, 34.76], [5.67, 5.58, 32.12], [4.9, 3.17, 32.26], [0.83, 7.19, 53.43], [0.02, 4.75, 53.31], [0.02, 4.75, 50.83], [0.83, 7.19, 50.92], [0.83, 7.19, 48.19], [0.01, 4.75, 48.19], [0.01, 4.75, 45.49], [0.83, 7.19, 45.49], [0.83, 7.19, 42.78], [0.01, 4.75, 42.78], [0.01, 4.75, 40.08], [0.83, 7.19, 40.08], [0.83, 7.19, 37.38], [0.01, 4.75, 37.38], [8.11, 4.75, 34.75], [0.83, 7.18, 34.7], [0.83, 7.13, 32.09], [8.11, 4.69, 32.28], [2.45, 3.94, 53.43], [1.64, 1.5, 53.31], [1.64, 1.5, 50.83], [2.45, 3.94, 50.92], [2.45, 3.94, 48.19], [1.64, 1.51, 48.19], [1.64, 1.51, 45.49], [2.45, 3.94, 45.49], [2.45, 3.94, 42.78], [1.64, 1.51, 42.78], [1.64, 1.51, 40.08], [2.45, 3.94, 40.08], [2.45, 3.94, 37.38], [1.64, 1.51, 37.38], [1.62, 1.48, 34.72], [2.45, 3.93, 34.65], [2.46, 3.97, 32.22], [1.66, 1.48, 32.2], [7.32, 2.32, 53.43], [6.51, 8.0, 53.31], [6.51, 8.0, 50.83], [7.32, 2.32, 50.92], [7.32, 2.32, 48.19], [6.51, 8.0, 48.19], [6.51, 8.0, 45.49], [7.32, 2.32, 45.49], [7.32, 2.32, 42.78], [6.51, 8.0, 42.78], [6.51, 8.0, 40.08], [7.32, 2.32, 40.08], [7.32, 2.32, 37.38], [6.51, 8.0, 37.38], [6.51, 8.01, 34.73], [7.34, 2.31, 34.76], [7.34, 2.31, 32.02], [6.55, 8.01, 32.26]], "relaxed_positions_A": [[0.03, 8.12, 7.05], [8.12, 2.02, 8.41], [8.12, 0.0, 9.81], [2.03, 2.03, 9.57], [2.02, 8.12, 10.94], [0.0, 0.0, 12.61], [2.03, 2.03, 12.61], [0.0, 2.03, 14.25], [0.0, 0.0, 15.5], [2.03, 2.03, 15.5], [2.03, 0.0, 16.76], [0.0, 0.0, 18.4], [2.03, 2.03, 18.4], [0.0, 2.03, 20.05], [0.0, 0.0, 21.3], [2.03, 2.03, 21.3], [2.03, 0.0, 22.56], [0.0, 0.0, 24.2], [2.03, 2.03, 24.2], [8.11, 2.02, 25.89], [0.03, 0.02, 27.16], [2.03, 2.08, 27.19], [2.11, 8.12, 28.34], [4.08, 0.94, 29.53], [0.03, 4.06, 7.05], [8.12, 6.08, 8.41], [8.12, 4.06, 9.81], [2.03, 6.09, 9.57], [2.02, 4.06, 10.94], [0.0, 4.06, 12.61], [2.03, 6.09, 12.61], [0.0, 6.09, 14.25], [0.0, 4.06, 15.5], [2.03, 6.09, 15.5], [2.03, 4.06, 16.76], [0.0, 4.06, 18.4], [2.03, 6.09, 18.4], [0.0, 6.09, 20.05], [0.0, 4.06, 21.3], [2.03, 6.09, 21.3], [2.03, 4.06, 22.56], [0.0, 4.06, 24.2], [2.03, 6.09, 24.2], [8.12, 6.12, 25.83], [0.02, 4.09, 27.16], [2.08, 6.08, 27.04], [1.99, 4.19, 28.33], [1.06, 6.26, 29.55], [4.08, 8.12, 7.05], [4.06, 2.02, 8.41], [4.06, 0.0, 9.81], [6.09, 2.03, 9.57], [6.08, 8.12, 10.94], [4.06, 0.0, 12.61], [6.09, 2.03, 12.61], [4.06, 2.03, 14.25], [4.06, 0.0, 15.5], [6.09, 2.03, 15.5], [6.09, 0.0, 16.76], [4.06, 0.0, 18.4], [6.09, 2.03, 18.4], [4.06, 2.03, 20.05], [4.06, 0.0, 21.3], [6.09, 2.03, 21.3], [6.09, 0.0, 22.56], [4.06, 0.0, 24.2], [6.09, 2.03, 24.2], [4.05, 2.03, 25.86], [4.07, 8.08, 27.03], [6.05, 2.04, 27.02], [6.07, 0.0, 28.4], [7.23, 2.08, 29.45], [4.08, 4.06, 7.05], [4.06, 6.08, 8.41], [4.06, 4.06, 9.81], [6.09, 6.09, 9.57], [6.08, 4.06, 10.94], [4.06, 4.06, 12.61], [6.09, 6.09, 12.61], [4.06, 6.09, 14.25], [4.06, 4.06, 15.5], [6.09, 6.09, 15.5], [6.09, 4.06, 16.76], [4.06, 4.06, 18.4], [6.09, 6.09, 18.4], [4.06, 6.09, 20.05], [4.06, 4.06, 21.3], [6.09, 6.09, 21.3], [6.09, 4.06, 22.56], [4.06, 4.06, 24.2], [6.09, 6.09, 24.2], [4.11, 6.08, 25.82], [4.05, 4.07, 27.23], [6.14, 6.08, 27.02], [6.1, 4.04, 28.35], [5.35, 6.02, 29.59], [4.05, 0.66, 53.53], [3.24, 6.34, 53.41], [3.23, 6.34, 50.93], [4.04, 0.67, 51.02], [4.04, 0.66, 48.3], [3.23, 6.35, 48.3], [3.23, 6.35, 45.6], [4.04, 0.66, 45.6], [4.04, 0.66, 42.89], [3.23, 6.35, 42.89], [3.23, 6.35, 40.19], [4.04, 0.66, 40.19], [4.04, 0.66, 37.48], [3.23, 6.35, 37.48], [3.24, 6.37, 34.76], [4.03, 0.68, 34.69], [4.03, 0.68, 32.06], [3.22, 6.37, 32.32], [5.67, 5.53, 53.53], [4.86, 3.09, 53.41], [4.86, 3.1, 50.93], [5.67, 5.54, 51.02], [5.67, 5.53, 48.3], [4.86, 3.1, 48.3], [4.86, 3.1, 45.6], [5.67, 5.53, 45.6], [5.67, 5.53, 42.89], [4.86, 3.1, 42.89], [4.86, 3.1, 40.19], [5.67, 5.53, 40.19], [5.67, 5.53, 37.48], [4.86, 3.1, 37.48], [4.88, 3.09, 34.73], [5.66, 5.54, 34.71], [5.64, 5.56, 32.09], [4.88, 3.15, 32.24], [0.8, 7.16, 53.53], [-0.01, 4.72, 53.41], [-0.01, 4.72, 50.93], [0.8, 7.16, 51.02], [0.8, 7.16, 48.3], [-0.02, 4.72, 48.3], [-0.02, 4.72, 45.6], [0.8, 7.16, 45.6], [0.8, 7.16, 42.89], [-0.02, 4.72, 42.89], [-0.02, 4.72, 40.19], [0.8, 7.16, 40.19], [0.8, 7.16, 37.48], [-0.02, 4.72, 37.48], [8.07, 4.71, 34.74], [0.79, 7.15, 34.63], [0.79, 7.1, 32.07], [8.06, 4.65, 32.27], [2.42, 3.91, 53.53], [1.61, 1.47, 53.41], [1.61, 1.47, 50.93], [2.42, 3.91, 51.02], [2.42, 3.91, 48.3], [1.61, 1.48, 48.3], [1.61, 1.48, 45.6], [2.42, 3.91, 45.6], [2.42, 3.91, 42.89], [1.61, 1.48, 42.89], [1.61, 1.48, 40.19], [2.42, 3.91, 40.19], [2.42, 3.91, 37.48], [1.61, 1.48, 37.48], [1.59, 1.45, 34.72], [2.42, 3.9, 34.51], [2.43, 3.93, 32.18], [1.61, 1.43, 32.19], [7.29, 2.29, 53.53], [6.48, 7.96, 53.41], [6.48, 7.97, 50.93], [7.29, 2.29, 51.02], [7.29, 2.29, 48.3], [6.48, 7.97, 48.3], [6.48, 7.97, 45.6], [7.29, 2.29, 45.6], [7.29, 2.29, 42.89], [6.48, 7.97, 42.89], [6.48, 7.97, 40.19], [7.29, 2.29, 40.19], [7.29, 2.29, 37.48], [6.48, 7.97, 37.48], [6.48, 7.98, 34.72], [7.3, 2.28, 34.76], [7.31, 2.28, 31.99], [6.49, 7.99, 32.22]], "largest_force_eV_per_A": 0.038}, "notes_on_the_results": {"warnings": ["LaOF's bare levels, and so the dipole, are those of its partly filled plane, and may be far from a real surface's. So may the line-up, where the crystals hardly bond.", "The joined cell has rearranged, moving an atom of F in LaOF by 2.4 Å, and another search could end elsewhere.", "Alone, the slab of LaOF has rearranged, moving an atom of F by 2.4 Å, much as in the joined cell. Its bare levels are that slab's, and the work is measured against it."]}, "run_times": ["structure search with the learned potential PET-MAD and D3 (186 atoms): 311 s on 16 vCPUs (AMD EPYC).", "r²SCAN+rVV10 potentials and edges of a bulk crystal in our DFT code, 2 runs (2 to 6 atoms): 3 to 4 s each on 16 vCPUs (AMD EPYC).", "HSE06 band edges of a bulk crystal in our DFT code, 2 runs (2 to 6 atoms): 4 to 8 s each on 16 vCPUs (AMD EPYC).", "r²SCAN+rVV10 relaxation of a slab in our DFT code, 3 runs (90 to 186 atoms): 87 to 638 s each on 16 vCPUs (AMD EPYC).", "r²SCAN+rVV10 single point of a slab in our DFT code (186 atoms): 250 s on 60 vCPUs (AMD EPYC).", "r²SCAN+rVV10 single point of a slab in our DFT code, 2 runs (90 to 96 atoms): 134 to 172 s each on 16 vCPUs (AMD EPYC)."]}